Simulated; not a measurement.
{"property": "energy of slip along a plane", "host": "Al3Sc", "host_structure": "L1₂", "slip": "slip by 1/2[1 -1 0] on (1 1 1)", "condition": "−3% of normal strain", "series": ["The slip by 1/2[1 -1 0] on (1 1 1) in L1₂ Al3Sc, by normal strain"], "definition": "It's the generalised stacking-fault energy: the excess over the perfect crystal, for each unit of area, as the crystal above a plane slips on that below. Its highest value is the unstable fault energy, and isn't a dislocation's Peierls barrier. On the straight path the atoms and the cell relax only along the normal. On the free path they also relax sideways, at right angles to the vector. No atom relaxes along the vector, and the plane keeps its smallest cell, so a lower route may exist. Where the plane has unlike gaps between its layers of atoms, the curve is for one of them, which the structure shows. The strain lies along the normal, with the plane's lattice held. Every functional's energy is at r²SCAN's constant normal stress, and counts the work done against that, which is most of the strain's effect, so their agreement on it says little.", "method": "r²SCAN, with plane waves and PAW, in a leaning periodic cell of 40 atoms with no vacuum, and one slip plane in its 23 Å. The learned potential PET-MAD mapped 121 shifts, up to 1.0 Å to either side of the straight path, in the unstrained neutral crystal. Its lowest route gave the free path's starts. The plane waves faded out smoothly about a cutoff of 330 eV, with Gaussian smearing of 0.2 eV, and energies are taken to zero width. It was relaxed on 6×6×1 k-points, and its energy is on 10×10×2. The DFT code's search for lower electronic states ran on each final structure, on the coarser mesh, and included magnetic ones. PBEsol, RPBE and LDA repeated the highest points and the end as single points on r²SCAN's structures, at 300, 300 and 300 eV. The structures were scaled by 0.996 for PBEsol, 1.013 for RPBE and 0.987 for LDA, which brings the pure host to that functional's own volume. There is no spin–orbit coupling, and no vibration or temperature. Neighbours are listed out to 3.53 Å, or to 1.22 times the nearest one's distance if that is more.", "known_errors": "The energy of slip hasn't been checked against measurements. Cells half as long again moved six curves' tops by 0.3% on average. A search on a wider grid, with about four times the points, found no lower unbroken path for any of 20 curves drawn at random. The effect of strain or of carriers hasn't been checked against measurements.", "geometry_r2SCAN": {"vector_in_the_printed_cells_ang": [-1.445, 2.503, 0.0], "its_length_ang": 2.89, "gap_between_the_atomic_planes_ang": 2.289}, "straight_path": {"highest_energy_mJ_per_m2": {"r2SCAN": 1273, "PBEsol": 1200, "RPBE": 1093, "LDA": 1253}, "its_share_of_the_vector": 0.6, "steepest_slope_r2SCAN_GPa": 12.3, "curve_r2SCAN": {"share_of_the_vector": [0.1, 0.3, 0.4, 0.5, 0.6, 0.7, 0.8, 0.9, 1.0], "energy_mJ_per_m2": [126, 443, 788, 1053, 1215, 1273, 1199, 1002, 808, 728], "restoring_stress_GPa": [8.6, 12.16, 10.82, 7.34, 3.76, -0.16, -5.08, -7.36, -5.18, 0.0], "expansion_along_the_normal_ang": [0.03], "shortest_distance_across_the_plane_ang": ["Al–Al 2.71", "Al–Al 2.66", "Al–Al 2.64", "Al–Al 2.63", "Al–Al 2.62", "Al–Al 2.62", "Al–Al 2.63", "Al–Al 2.65", "Al–Al 2.71", "Al–Al 2.81"]}, "at_the_highest_point_r2SCAN": {"on_the_coarser_mesh_mJ_per_m2": 1268, "nearest_inequivalent_atoms": [{"element": "Al", "height_ang": -1.37, "neighbours_ang": "1 Sc at 2.770, 1 Al at 2.783, 1 Al at 2.788, 1 Sc at 2.802, 2 Sc at 2.890, 4 Al at 2.891, 1 Al at 3.364", "bader_charge_e": -0.61}, {"element": "Al", "height_ang": -1.28, "neighbours_ang": "1 Al at 2.624, 2 Al at 2.852, 1 Sc at 2.872, 4 Al at 2.890, 2 Sc at 2.890, 1 Al at 3.228", "bader_charge_e": -0.42}, {"element": "Al", "height_ang": 1.19, "neighbours_ang": "1 Al at 2.624, 1 Al at 2.882, 5 Al at 2.891, 2 Sc at 2.891, 1 Sc at 2.904, 1 Al at 3.168, 1 Sc at 3.470", "bader_charge_e": -0.26}, {"element": "Al", "height_ang": 1.23, "neighbours_ang": "1 Al at 2.624, 2 Al at 2.852, 1 Sc at 2.872, 4 Al at 2.890, 2 Sc at 2.890, 1 Al at 3.228", "bader_charge_e": -0.42}, {"element": "Sc", "height_ang": 1.26, "neighbours_ang": "1 Al at 2.770, 2 Al at 2.828, 1 Al at 2.834, 6 Al at 2.890, 1 Sc at 3.274, 1 Al at 3.470", "bader_charge_e": 1.25}, {"element": "Al", "height_ang": 1.31, "neighbours_ang": "1 Sc at 2.770, 1 Al at 2.783, 1 Al at 2.788, 1 Sc at 2.802, 2 Sc at 2.890, 4 Al at 2.891, 1 Al at 3.364", "bader_charge_e": -0.61}], "cell_ang": [[5.779, 0.0, 0.0], [2.89, 5.005, 0.0], [-0.867, -1.835, 23.207]], "atoms_ang": ["Al 4.335 4.171 1.067", "Al 5.779 1.668 1.067", "Al 7.224 4.171 1.068", "Sc 2.890 1.668 1.065", "Al 4.335 0.834 3.360", "Al 2.890 3.337 3.358", "Al 1.445 0.834 3.360", "Sc 5.779 3.337 3.352", "Al 7.224 2.503 5.648", "Al 2.890 0.000 5.648", "Al 4.335 2.503 5.651", "Sc 5.779 0.000 5.658", "Al 4.335 4.171 7.959", "Al 5.779 1.668 7.950", "Al 7.224 4.171 7.956", "Sc 2.890 1.668 7.932", "Al 4.335 0.834 10.184", "Al 2.890 3.337 10.270", "Al 1.445 0.834 10.309", "Sc 5.779 3.337 10.241", "Al 3.468 -1.001 12.866", "Al 2.023 1.502 12.780", "Al 0.578 -1.001 12.741", "Sc 4.913 1.502 12.809", "Al 0.578 0.667 15.091", "Al 4.913 3.170 15.100", "Al 3.468 0.667 15.094", "Sc 2.023 3.170 15.117", "Al 3.468 2.336 17.401", "Al 4.913 -0.167 17.402", "Al 6.357 2.336 17.399", "Sc 2.023 -0.167 17.392", "Al 3.468 -1.001 19.690", "Al 2.023 1.502 19.691", "Al 0.578 -1.001 19.690", "Sc 4.913 1.502 19.698", "Al 0.578 0.667 21.982", "Al 4.913 3.170 21.983", "Al 3.468 0.667 21.982", "Sc 2.023 3.170 21.985"]}}, "free_path": {"highest_energy_mJ_per_m2": {"r2SCAN": 860, "PBEsol": 809, "RPBE": 736, "LDA": 854}, "its_share_of_the_vector": 0.76, "curve_r2SCAN": {"share_of_the_vector": [0.1, 0.2, 0.3, 0.4, 0.5, 0.6, 0.7, 0.76, 0.8, 0.9, 1.0], "energy_mJ_per_m2": [123, 407, 665, 745, 699, 747, 842, 860, 849, 767, 711], "restoring_stress_GPa": [8.16, 10.23, 6.41, -0.63, -0.56, 3.28, 2.05, -1.63, -3.23, 0.0], "expansion_along_the_normal_ang": [0.03], "move_to_the_side_ang": [-0.03, -0.34, -0.65, -0.84, -0.8, -0.63, -0.52, -0.43, -0.22, -0.13], "shortest_distance_across_the_plane_ang": ["Al–Al 2.73", "Al–Al 2.71", "Al–Al 2.73", "Al–Al 2.80", "Al–Al 2.79", "Al–Al 2.68", "Al–Al 2.67", "Al–Al 2.69", "Al–Al 2.70", "Al–Al 2.73", "Al–Al 2.75"]}, "at_the_highest_point_r2SCAN": {"on_the_coarser_mesh_mJ_per_m2": 889, "nearest_inequivalent_atoms": [{"element": "Sc", "height_ang": -1.22, "neighbours_ang": "1 Al at 2.773, 1 Al at 2.797, 1 Al at 2.803, 1 Al at 2.853, 2 Al at 2.883, 2 Al at 2.892, 2 Al at 2.902, 1 Sc at 2.926, 1 Al at 3.485, 1 Al at 3.497", "bader_charge_e": 1.21}, {"element": "Al", "height_ang": -1.11, "neighbours_ang": "1 Al at 2.690, 1 Al at 2.788, 1 Al at 2.831, 1 Al at 2.851, 1 Sc at 2.860, 1 Al at 2.866, 1 Al at 2.872, 2 Sc at 2.892, 1 Al at 2.929, 1 Al at 2.949, 1 Al at 3.434, 1 Sc at 3.496", "bader_charge_e": -0.32}, {"element": "Al", "height_ang": -1.1, "neighbours_ang": "1 Al at 2.729, 1 Al at 2.788, 1 Al at 2.831, 1 Al at 2.846, 2 Sc at 2.885, 3 Al at 2.889, 1 Sc at 2.901, 1 Al at 2.949, 1 Al at 3.417, 1 Sc at 3.485", "bader_charge_e": -0.37}, {"element": "Al", "height_ang": -1.09, "neighbours_ang": "1 Al at 2.688, 1 Al at 2.851, 1 Sc at 2.853, 1 Al at 2.871, 1 Sc at 2.882, 3 Al at 2.890, 1 Sc at 2.889, 1 Sc at 2.904, 1 Al at 2.929, 1 Al at 3.417, 1 Al at 3.433", "bader_charge_e": -0.52}, {"element": "Al", "height_ang": 1.22, "neighbours_ang": "1 Al at 2.688, 1 Al at 2.851, 1 Sc at 2.853, 1 Al at 2.871, 1 Sc at 2.882, 3 Al at 2.890, 1 Sc at 2.889, 1 Sc at 2.904, 1 Al at 2.929, 1 Al at 3.417, 1 Al at 3.434", "bader_charge_e": -0.52}, {"element": "Al", "height_ang": 1.23, "neighbours_ang": "1 Al at 2.729, 1 Al at 2.788, 1 Al at 2.831, 1 Al at 2.846, 2 Sc at 2.885, 3 Al at 2.889, 1 Sc at 2.901, 1 Al at 2.949, 1 Al at 3.417, 1 Sc at 3.485", "bader_charge_e": -0.37}], "cell_ang": [[5.779, 0.0, 0.0], [2.89, 5.005, 0.0], [-0.65, -1.176, 23.062]], "atoms_ang": ["Al 4.331 4.169 1.284", "Al 5.778 1.667 1.282", "Al 7.219 4.168 1.283", "Sc 2.887 1.667 1.279", "Al 4.328 0.830 3.575", "Al 2.886 3.335 3.573", "Al 1.444 0.833 3.576", "Sc 5.776 3.335 3.566", "Al 7.217 2.499 5.866", "Al 2.889 -0.001 5.864", "Al 4.329 2.500 5.866", "Sc 5.775 -0.003 5.868", "Al 4.318 4.161 8.155", "Al 5.771 1.664 8.158", "Al 7.241 4.180 8.159", "Sc 2.874 1.659 8.174", "Al 4.354 0.845 10.517", "Al 2.928 3.359 10.505", "Al 1.425 0.823 10.493", "Sc 5.810 3.354 10.386", "Al 3.659 -0.357 12.819", "Al 2.194 2.134 12.831", "Al 0.808 -0.334 12.842", "Sc 5.093 2.140 12.949", "Al 0.804 1.332 15.181", "Al 5.130 3.830 15.177", "Al 3.661 1.313 15.176", "Sc 2.249 3.834 15.162", "Al 3.685 2.995 17.469", "Al 5.123 0.489 17.471", "Al 6.573 2.994 17.470", "Sc 2.237 0.491 17.468", "Al 3.684 -0.342 19.761", "Al 2.236 2.159 19.762", "Al 0.789 -0.345 19.760", "Sc 5.126 2.159 19.769", "Al 0.792 1.325 22.052", "Al 5.124 3.826 22.053", "Al 3.683 1.325 22.053", "Sc 2.235 3.826 22.056"]}}, "energy_at_the_straight_path's_end_mJ_per_m2": {"r2SCAN": 728, "PBEsol": 689, "RPBE": 626, "LDA": 736}, "perfect_crystal_r2SCAN": {"space_group": "Pm-3m (221)", "unstrained_cell_to_which_the_indices_refer": {"a_ang": 4.087, "b_ang": 4.087, "c_ang": 4.087, "alpha": 90.0, "beta": 90.0, "gamma": 90.0}, "bulk_modulus_at_fixed_shape_and_sites_GPa": 94, "stress_xx_yy_zz_GPa_tension_positive": [-1.3, -1.3, -7.0], "atoms": [{"element": "Al", "neighbours_ang": "4 Al at 2.832, 2 Sc at 2.832, 4 Al at 2.890, 2 Sc at 2.890", "bader_charge_e": -0.41}, {"element": "Sc", "neighbours_ang": "6 Al at 2.832, 6 Al at 2.890", "bader_charge_e": 1.23}]}, "run_times": ["r²SCAN relaxation of the perfect crystal, in the DFT code (4 atoms): 14 s on 8 vCPUs (AMD EPYC).", "a search of paths of slip on the learned potential PET-MAD (24 atoms): 38 s on 16 vCPUs (AMD EPYC).", "r²SCAN single points of the perfect crystal, in the DFT code (40 atoms): 113 s on 8 vCPUs (AMD EPYC).", "r²SCAN relaxations and single points along a slip, in the DFT code, 22 runs (40 atoms): 74 to 398 s each on 16 vCPUs (AMD EPYC, AMD EPYC 9755, Intel Xeon, Intel Xeon 6975P-C, Intel Xeon Platinum 8488C).", "PBEsol search for the perfect crystal's volume, in the DFT code (4 atoms): 5 s on 8 vCPUs (AMD EPYC).", "PBEsol single points on r²SCAN's structures, in the DFT code (40 atoms): 198 s on 16 vCPUs (Intel Xeon 6975P-C).", "RPBE search for the perfect crystal's volume, in the DFT code (4 atoms): 6 s on 8 vCPUs (AMD EPYC).", "RPBE single points on r²SCAN's structures, in the DFT code (40 atoms): 302 s on 16 vCPUs (AMD EPYC 9755).", "LDA search for the perfect crystal's volume, in the DFT code (4 atoms): 5 s on 8 vCPUs (AMD EPYC).", "LDA single points on r²SCAN's structures, in the DFT code (40 atoms): 290 s on 16 vCPUs (Intel Xeon 6975P-C)."]}